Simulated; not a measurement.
{"material": "I4/mmm WSi₂(110) on Cmc2₁ Cs₂S₃(110)", "family": "metals on semiconductors and insulators", "design": {"substrate": "Cs2S3", "film": "WSi2", "fit": 1}, "method": "One abrupt interface between two stoichiometric slabs in vacuum, at 0 K, with the film strained to the substrate. Indices are on the axes of each space group's standard setting. Each crystal was relaxed beforehand in r²SCAN+rVV10 in VASP. The learned potential PET-MAD ranked its faces and endings, and with D3 chose the arrangement, and but for magnetic metals and some other magnets set the film's thinning and inner displacements and each slab's far face, which DFT holds as they are. r²SCAN+rVV10 in our DFT code (PAW, 480 eV, dipole correction) relaxed up to 6 Å on each side of the interface, and the same atoms of each slab alone, for up to three pairs of endings. The values are those of the pair with the highest work of separation less the cost of its two cuts, which is the potential's less what the bare slabs gain in DFT. Band edges are those of the unstrained bulk crystals in HSE06, plus any spin–orbit shift from r²SCAN in VASP, lined up by the atoms' potentials in each slab's middle, and followed to the interface along any field there.", "check_against_measurements": {"summary": "The barriers were compared with published measurements on 249 pairs, whatever face was measured and with a pair's two barriers related by its measured gap, and were 0.45 eV off for electrons and 0.53 for holes (root mean square), with the largest misses on wide gaps. Their differences between two substrates under one metal beat predicting none, though for electrons only narrowly without the gaps of over 5 eV, but those between two metals on one substrate didn't: they were 0.44 eV off against 0.38, though 70% of those measured at 0.2 eV or more had the right sign. The works were compared with those of 62 pairs, mostly from liquid drops on ceramics or glass and then raised by 28% (the median by which the solid metals' calculated surface energies exceed their liquids' measured surface tensions), and were 0.76 J/m² too high on average, most of all on nitrides, SiC and diamond, and their differences were worse than predicting none (1.04 against 0.54 J/m²). The dipole is unchecked. Where two metals' barriers were calculated to differ by 0.65 eV or more, the measured difference was typically a third of that, so a ranking of metals is the calculation's, and may not hold in real contacts. The 25 electron barriers that were calculated at 0.6 eV or less, with 1.5 eV or more for holes, were 0.5 eV too low on average. About a fifth of the library was added after this comparison: most of its magnets, ordered alloys and semimetals, every crystal of over 24 atoms, and those with Pr, Nd or a noble gas. Eleven electron barriers with those metals, seven of them Cr's, were then 0.77 eV off, or 0.43 without Cr on BN, which was 2.2 eV too low. Three more were stopped unfinished.", "properties": {"electron barrier": {"bar": "missed, with an error in a change of substrate of 0.63 eV, against a bar of 0.40 and 1.31 for predicting no change", "least_change_taken_as_resolved": "0.65 eV"}, "hole barrier": {"bar": "missed, with an error in a change of substrate of 0.80 eV, against a bar of 0.40 and 1.71 for predicting no change", "least_change_taken_as_resolved": "0.8 eV"}}, "failed": {"a barrier's change between two metals on one substrate": "an error of 0.44 eV, against a bar of 0.40 and 0.38 for predicting no change", "work of separation": "an error in a change of 1.04 J/m², against a bar of 0.45 and 0.54 for predicting no change"}}, "known_limit": "Against measurements of liquid metals on crystals with a gap, this method's works of separation did worse than predicting no change. They are those of ideal, clean faces, and can be many times the measured ones, above all on diamond, SiC and nitrides.", "warnings": ["Nothing tests how far the two crystals would react in time, or whether this interface could be grown. Other faces, endings or oxygen contents can give very different values."], "substrate": {"formula": "Cs2S3", "space_group": "Cmc2_1", "lattice_lengths_A": [7.67, 10.953, 7.985], "face": "(110)", "cells_in_the_ending": 1, "outer_planes_before_relaxing": "CsS, S at 1.4 Å, Cs at 2.1 Å, S at 2.4 Å", "on_the_relaxed_bare_face": "each element's outermost atom lies at a depth of 0.0 Å for Cs and 0.0 Å for S", "hse06_gap_eV": 2.42, "r2scan_rvv10_gap_without_spin_orbit_coupling_eV": 1.62, "spin_orbit_coupling_included": true, "bare_ionisation_energy_eV": 3.89, "bare_electron_affinity_eV": 1.47}, "film": {"formula": "WSi2", "space_group": "I4/mmm", "lattice_lengths_A": [3.204, 3.204, 7.795], "face": "(110)", "cells_in_the_ending": 1, "outer_planes_before_relaxing": "WSi₂, WSi₂ at 2.3 Å", "on_the_relaxed_bare_face": "each element's outermost atom lies at a depth of 0.0 Å for Si and 0.1 Å for W", "note": "The lattice lengths are the unstrained crystal's, and the bare levels the strained film's.", "bare_work_function_eV": 4.29}, "fit": "6 cells of WSi₂(110) on 2 of Cs₂S₃(110), with [3-3-1] along [001], in 106.8 Å² and 168 atoms; the film is strained by +2.0% and −1.1% in the plane and +0.1% along its normal", "values": {"electron_barrier_eV": 1.2, "hole_barrier_eV": 1.22, "work_of_separation_J_per_m2": 0.68, "shortest_distance_across_A": 2.38, "interface_dipole_eV": 1.62}, "standard_errors": {}, "definitions": {"electron_barrier_eV": "The substrate's conduction edge less the Fermi level.", "hole_barrier_eV": "The Fermi level less the substrate's valence edge.", "work_of_separation_J_per_m2": "The energy to part the interface into two relaxed slabs, with the film still strained.", "shortest_distance_across_A": "The shortest distance between an atom of the substrate and one of the film.", "interface_dipole_eV": "How far joining raises the film's levels against the substrate's, from where a common vacuum level puts them."}, "search": ["the learned potential PET-MAD, with D3's dispersion, relaxed 32 placings, and has a work of separation of 0.86 J/m² for this one", "Cs₂S₃ ends, before relaxing and in one cell of its face, in CsS, S at 1.4 Å, Cs at 2.1 Å, S at 2.4 Å", "WSi₂ ends, before relaxing and in one cell of its face, in WSi₂, WSi₂ at 2.3 Å"], "other_endings": [], "bonding": "shortest distance across 2.38 Å (W–S, the film's atom first); contacts within 1.17 times their covalent radii and 0.7 Å of both atoms' shortest: W–S 1.9 per nm² at 2.38–2.40 Å, Si–S 0.9 per nm² at 2.51 Å, Si–Cs 1.9 per nm² at 3.31–3.49 Å, W–Cs 2.8 per nm² at 3.49–4.26 Å", "structure": {"cell_A": [[0.0, 7.985, 0.0], [-13.371, 0.0, 0.0], [0.0, 0.0, 44.8]], "symbols": "Cs S S Cs S S Cs S S Cs Cs S S Cs S S Cs S S Cs Cs S S Cs S S Cs S S Cs Cs S S Cs S S Cs S S Cs Cs S S Cs S S Cs S S Cs Cs S S Cs S S Cs S S Cs W Si Si W Si Si W Si Si W Si Si W Si Si W Si Si W Si Si W Si Si W Si Si W Si Si W Si Si W Si Si W Si Si W Si Si W Si Si W Si Si W Si Si W Si Si W Si Si W Si Si W Si Si W Si Si W Si Si W Si Si W Si Si W Si Si W Si Si W Si Si W Si Si W Si Si W Si Si W Si Si W Si Si W Si Si W Si Si W Si Si", "substrate_atoms": 60, "positions_from_the_learned_potential_A": [[-6.36, 7.78, 6.69], [-3.03, 6.79, 6.73], [-4.19, 5.6, 7.98], [-3.22, 1.89, 8.54], [-6.56, 2.61, 8.93], [-4.72, 6.73, 9.65], [-1.37, 5.74, 9.81], [-0.49, 1.47, 10.57], [-1.84, 2.65, 11.66], [-5.18, 3.95, 11.96], [-3.97, 7.94, 12.81], [-0.62, 6.64, 13.11], [-1.95, 5.49, 14.22], [-1.0, 1.72, 14.89], [-4.31, 2.65, 15.2], [-2.54, 6.64, 15.85], [-5.86, 5.72, 16.17], [-4.91, 1.49, 16.83], [-6.24, 2.65, 17.95], [-2.89, 3.95, 18.24], [-1.68, 7.94, 19.09], [-4.96, 6.57, 19.55], [-6.39, 5.52, 20.64], [-5.46, 1.63, 21.16], [-2.28, 2.63, 21.33], [-0.43, 6.89, 21.96], [-3.73, 6.19, 23.04], [-2.28, 1.47, 23.04], [-3.28, 2.69, 24.49], [-0.44, 4.15, 23.68], [-13.04, 7.78, 6.69], [-9.72, 6.79, 6.73], [-10.87, 5.6, 7.98], [-9.91, 1.89, 8.54], [-13.25, 2.61, 8.93], [-11.41, 6.73, 9.65], [-8.05, 5.74, 9.81], [-7.18, 1.47, 10.57], [-8.52, 2.65, 11.66], [-11.86, 3.95, 11.96], [-10.65, 7.94, 12.81], [-7.31, 6.64, 13.11], [-8.64, 5.49, 14.22], [-7.68, 1.72, 14.89], [-11.0, 2.65, 15.2], [-9.23, 6.64, 15.85], [-12.55, 5.72, 16.17], [-11.59, 1.49, 16.83], [-12.92, 2.65, 17.95], [-9.58, 3.95, 18.24], [-8.37, 7.94, 19.09], [-11.56, 6.65, 19.5], [-13.03, 5.59, 20.53], [-12.24, 1.78, 21.21], [-9.04, 2.55, 21.69], [-7.11, 6.77, 22.14], [-10.45, 6.11, 23.01], [-9.46, 1.55, 23.44], [-10.97, 2.77, 24.43], [-6.83, 3.84, 23.75], [-1.39, 0.6, 37.96], [-12.51, 1.97, 38.11], [-3.64, 7.23, 38.11], [-4.73, 6.59, 35.76], [-2.51, 7.93, 35.84], [-0.28, 1.27, 35.83], [-1.39, 0.6, 33.56], [-12.53, 1.94, 33.56], [-3.62, 7.25, 33.56], [-4.73, 6.59, 31.32], [-2.5, 7.93, 31.31], [-0.28, 1.27, 31.31], [-1.4, 0.62, 29.08], [-12.53, 1.94, 29.01], [-3.62, 7.27, 29.04], [-0.27, 6.6, 26.92], [-2.49, 7.94, 26.75], [-0.3, 1.23, 26.72], [-5.85, 0.6, 37.96], [-3.6, 1.97, 38.11], [-8.1, 7.23, 38.11], [-9.19, 6.59, 35.76], [-6.96, 7.93, 35.84], [-4.73, 1.27, 35.83], [-5.85, 0.6, 33.56], [-3.61, 1.94, 33.56], [-8.08, 7.25, 33.56], [-9.2, 6.6, 31.32], [-6.96, 7.93, 31.32], [-4.73, 1.27, 31.32], [-5.85, 0.6, 29.13], [-3.62, 1.94, 29.01], [-8.08, 7.26, 29.05], [-4.74, 6.6, 26.92], [-6.94, 7.96, 26.74], [-4.81, 1.21, 26.74], [-3.62, 4.6, 37.96], [-1.37, 5.96, 38.11], [-5.87, 3.23, 38.11], [-6.96, 2.6, 35.76], [-4.73, 3.93, 35.84], [-2.5, 5.26, 35.83], [-3.62, 4.6, 33.56], [-1.38, 5.94, 33.56], [-5.85, 3.26, 33.56], [-6.96, 2.6, 31.32], [-4.73, 3.94, 31.32], [-2.51, 5.26, 31.31], [-3.61, 4.59, 29.09], [-1.39, 5.93, 29.04], [-5.85, 3.26, 29.07], [-2.53, 2.6, 26.82], [-4.76, 3.98, 26.82], [-2.53, 5.29, 26.77], [-10.3, 0.6, 37.96], [-8.06, 1.97, 38.11], [-12.56, 7.23, 38.11], [-0.28, 6.59, 35.76], [-11.42, 7.93, 35.84], [-9.19, 1.27, 35.83], [-10.31, 0.6, 33.56], [-8.07, 1.94, 33.56], [-12.54, 7.25, 33.56], [-0.28, 6.59, 31.31], [-11.42, 7.93, 31.31], [-9.2, 1.26, 31.32], [-10.32, 0.62, 29.1], [-8.08, 1.94, 29.07], [-12.54, 7.26, 29.04], [-9.19, 6.59, 26.92], [-11.38, 7.94, 26.74], [-9.16, 1.22, 26.81], [-8.08, 4.6, 37.96], [-5.83, 5.96, 38.11], [-10.33, 3.23, 38.11], [-11.42, 2.6, 35.76], [-9.19, 3.93, 35.84], [-6.96, 5.26, 35.83], [-8.08, 4.6, 33.56], [-5.84, 5.94, 33.56], [-10.31, 3.26, 33.56], [-11.42, 2.6, 31.31], [-9.19, 3.93, 31.32], [-6.96, 5.26, 31.32], [-8.08, 4.6, 29.12], [-5.84, 5.94, 29.07], [-10.31, 3.26, 29.01], [-6.96, 2.6, 26.96], [-9.13, 3.99, 26.76], [-6.98, 5.27, 26.85], [-12.53, 4.6, 37.96], [-10.28, 5.96, 38.11], [-1.42, 3.23, 38.11], [-2.51, 2.6, 35.76], [-0.28, 3.93, 35.84], [-11.42, 5.26, 35.83], [-12.53, 4.6, 33.56], [-10.3, 5.94, 33.56], [-1.4, 3.26, 33.56], [-2.5, 2.6, 31.31], [-0.27, 3.94, 31.31], [-11.42, 5.26, 31.31], [-12.53, 4.58, 29.09], [-10.3, 5.93, 29.05], [-1.4, 3.25, 29.05], [-11.38, 2.59, 26.78], [-0.27, 3.94, 26.87], [-11.44, 5.28, 26.77]], "relaxed_positions_A": [[-6.36, 7.78, 6.69], [-3.03, 6.79, 6.73], [-4.19, 5.6, 7.98], [-3.22, 1.89, 8.54], [-6.56, 2.61, 8.93], [-4.72, 6.73, 9.65], [-1.37, 5.74, 9.81], [-0.49, 1.47, 10.57], [-1.84, 2.65, 11.66], [-5.18, 3.95, 11.96], [-3.97, 7.94, 12.81], [-0.62, 6.64, 13.11], [-1.95, 5.49, 14.22], [-1.0, 1.72, 14.89], [-4.31, 2.65, 15.2], [-2.54, 6.64, 15.85], [-5.86, 5.72, 16.17], [-4.91, 1.49, 16.83], [-6.24, 2.65, 17.95], [-2.89, 3.95, 18.24], [-1.68, 7.94, 19.09], [-4.92, 6.56, 19.49], [-6.37, 5.47, 20.52], [-5.47, 1.58, 21.11], [-2.34, 2.72, 21.3], [-0.43, 6.86, 21.94], [-3.7, 6.16, 22.9], [-2.42, 1.55, 22.99], [-3.17, 3.02, 24.61], [-0.23, 4.05, 23.6], [-13.04, 7.78, 6.69], [-9.72, 6.79, 6.73], [-10.87, 5.6, 7.98], [-9.91, 1.89, 8.54], [-13.25, 2.61, 8.93], [-11.41, 6.73, 9.65], [-8.05, 5.74, 9.81], [-7.18, 1.47, 10.57], [-8.52, 2.65, 11.66], [-11.86, 3.95, 11.96], [-10.65, 7.94, 12.81], [-7.31, 6.64, 13.11], [-8.64, 5.49, 14.22], [-7.68, 1.72, 14.89], [-11.0, 2.65, 15.2], [-9.23, 6.64, 15.85], [-12.55, 5.72, 16.17], [-11.59, 1.49, 16.83], [-12.92, 2.65, 17.95], [-9.58, 3.95, 18.24], [-8.37, 7.94, 19.09], [-11.55, 6.66, 19.47], [-13.02, 5.59, 20.48], [-12.26, 1.75, 21.14], [-9.05, 2.66, 21.57], [-7.1, 6.69, 22.05], [-10.41, 6.28, 22.89], [-9.57, 1.7, 23.33], [-10.53, 3.26, 24.72], [-6.79, 3.77, 23.71], [-1.37, 0.57, 38.04], [-12.5, 1.93, 38.19], [-3.63, 7.19, 38.19], [-4.72, 6.56, 35.84], [-2.49, 7.9, 35.91], [-0.26, 1.23, 35.91], [-1.38, 0.57, 33.64], [-12.51, 1.91, 33.64], [-3.61, 7.22, 33.64], [-4.71, 6.56, 31.38], [-2.49, 7.89, 31.38], [-0.26, 1.23, 31.38], [-1.39, 0.58, 29.15], [-12.52, 1.89, 29.09], [-3.61, 7.21, 29.1], [-0.27, 6.56, 26.96], [-2.44, 7.92, 26.79], [-0.28, 1.16, 26.84], [-5.83, 0.57, 38.04], [-3.58, 1.93, 38.19], [-8.09, 7.19, 38.19], [-9.18, 6.56, 35.84], [-6.95, 7.9, 35.91], [-4.72, 1.23, 35.91], [-5.83, 0.57, 33.64], [-3.6, 1.91, 33.64], [-8.07, 7.22, 33.64], [-9.18, 6.57, 31.38], [-6.95, 7.9, 31.38], [-4.72, 1.23, 31.37], [-5.83, 0.57, 29.15], [-3.6, 1.9, 29.08], [-8.06, 7.22, 29.1], [-4.71, 6.57, 26.95], [-6.92, 7.92, 26.81], [-4.78, 1.17, 26.84], [-3.6, 4.56, 38.04], [-1.35, 5.93, 38.19], [-5.86, 3.2, 38.19], [-6.95, 2.57, 35.84], [-4.72, 3.9, 35.91], [-2.49, 5.23, 35.91], [-3.6, 4.57, 33.64], [-1.37, 5.9, 33.64], [-5.84, 3.22, 33.64], [-6.95, 2.57, 31.38], [-4.71, 3.9, 31.37], [-2.49, 5.22, 31.38], [-3.59, 4.54, 29.12], [-1.37, 5.91, 29.1], [-5.83, 3.22, 29.11], [-2.49, 2.55, 26.85], [-4.72, 3.99, 26.81], [-2.52, 5.27, 26.82], [-10.29, 0.57, 38.04], [-8.04, 1.93, 38.19], [-12.54, 7.19, 38.19], [-0.26, 6.56, 35.84], [-11.41, 7.9, 35.91], [-9.18, 1.23, 35.91], [-10.29, 0.57, 33.64], [-8.05, 1.91, 33.64], [-12.52, 7.22, 33.64], [-0.26, 6.56, 31.37], [-11.4, 7.9, 31.37], [-9.18, 1.23, 31.37], [-10.3, 0.59, 29.12], [-8.05, 1.92, 29.1], [-12.52, 7.21, 29.09], [-9.18, 6.55, 26.96], [-11.36, 7.92, 26.77], [-9.14, 1.15, 26.82], [-8.06, 4.56, 38.04], [-5.81, 5.93, 38.19], [-10.32, 3.2, 38.19], [-11.4, 2.57, 35.84], [-9.18, 3.9, 35.91], [-6.95, 5.23, 35.91], [-8.06, 4.57, 33.64], [-5.83, 5.9, 33.64], [-10.3, 3.22, 33.64], [-11.4, 2.57, 31.38], [-9.18, 3.9, 31.37], [-6.95, 5.22, 31.37], [-8.05, 4.57, 29.15], [-5.82, 5.91, 29.1], [-10.29, 3.22, 29.03], [-6.93, 2.58, 26.99], [-9.1, 3.96, 26.67], [-6.97, 5.24, 26.88], [-12.52, 4.56, 38.04], [-10.27, 5.93, 38.19], [-1.4, 3.2, 38.19], [-2.49, 2.57, 35.84], [-0.26, 3.9, 35.91], [-11.4, 5.23, 35.91], [-12.52, 4.57, 33.64], [-10.28, 5.9, 33.64], [-1.38, 3.22, 33.64], [-2.49, 2.57, 31.38], [-0.26, 3.9, 31.37], [-11.4, 5.22, 31.38], [-12.5, 4.54, 29.12], [-10.28, 5.9, 29.09], [-1.38, 3.22, 29.1], [-11.39, 2.54, 26.84], [-0.24, 3.94, 26.91], [-11.45, 5.26, 26.78]], "largest_force_eV_per_A": 0.065}, "run_times": ["structure search with the learned potential PET-MAD and D3 (168 atoms): 261 s on 16 vCPUs (Intel Xeon).", "r²SCAN+rVV10 potentials and edges of a bulk crystal in our DFT code (10 atoms): 7 s on 16 vCPUs (AMD EPYC).", "HSE06 band edges of a bulk crystal in our DFT code (10 atoms): 14 s on 16 vCPUs (AMD EPYC).", "r²SCAN+rVV10 relaxation of a slab in our DFT code, 3 runs (60 to 168 atoms): 59 to 977 s each on 16 vCPUs (Intel Xeon).", "r²SCAN+rVV10 single point of a slab in our DFT code (168 atoms): 213 s on 60 vCPUs (Intel Xeon).", "r²SCAN+rVV10 single point of a slab in our DFT code, 2 runs (60 to 108 atoms): 81 to 82 s each on 16 vCPUs (AMD EPYC, Intel Xeon)."]}